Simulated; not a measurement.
{"formula": "ZrNi6Si4", "space_group": "P-6m2", "property": "Bader charges", "method": {"name": "r²SCAN, with Bader's analysis of the density", "program": "our DFT code", "known_error": "In our tests on over 100 crystals, our DFT code's and VASP's mean charges of an element differed by 0.01 e in the median, and by about 0.3 e at most, in perchlorates, where our DFT code's match a calculation with all the electrons."}, "notes": ["Sites are numbered by element in the order of the structure's list, and are given only where an element's atoms differ by 0.05 e or more.", "A Bader charge is not an oxidation state: in a salt it's usually smaller, and in an alloy it also counts how the atoms share the space.", "Our own script averages the atoms' charges, and gives any maximum of the density on a bond between two like atoms of a non-metal or metalloid to those atoms.", "Electrons between the atoms, as in an electride, count as an atom's unless the density has a maximum there."], "structure": {"cell": {"a": 6.522, "c": 3.592}, "sites": [["Zr", "1a", 0, 0, 0], ["Ni", "3j", 0.5347, 0.4653, 0], ["Ni", "3k", 0.2022, 0.7978, 0.5], ["Si", "1c", "1/3", "2/3", 0], ["Si", "3k", 0.8066, 0.1934, 0.5]], "relaxed_in": "r²SCAN", "starting_structure": "a guess, made by putting other elements into another crystal's structure, and relaxing or resizing it with learned potentials"}, "values": {"mean_charges_e": {"Zr": 1.7, "Ni": -0.44, "Si": 0.24}, "charges_of_unlike_sites_e": {"Ni1": -0.36, "Ni2": -0.53, "Si1": 0.41, "Si2": 0.19}, "mean_basin_volumes_Å3": {"Zr": 13.4, "Ni": 11.9, "Si": 11.8}}, "ground_state": {"method": "r²SCAN", "program": "our DFT code", "energy_above_hull_meV_per_atom": 1, "magnetic_order": "none"}, "run_times": {"this_property": ["Our DFT code, r²SCAN single point with Bader charges (11 atoms, 896 k-points): 76 s on 4 vCPUs (AMD EPYC)."]}}